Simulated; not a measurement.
{"film": "amorphous Ga–Zn oxide (Ga:Zn = 5:1)", "defect": "an oxygen vacancy", "series": "Oxygen vacancies in amorphous Ga–Zn oxide (Ga:Zn = 5:1), from site to site", "method": "Plane-wave PAW DFT in our DFT code, at the one k-point (¼, ¼, ¼) and at the film's own fixed lattice. r²SCAN found the structures, with the middle of a smooth cutoff at 330 eV in the searches and then at 540 eV. HSE06, DD-PBE0 and HISS are single points at those structures, at 510 eV. DD-PBE0 has 1/ε∞ = 0.309 of exact exchange, by the film's calculated ε∞, and HISS is a double range-separated hybrid. An even number of electrons was relaxed without spin, and then tested for a lower magnetic state in r²SCAN, but in the hybrids only at saddles with a narrow gap. \"HSE06, relaxed\" is no single point, but has each structure converged again in HSE06. At each charge DFT relaxed starting structures about the site, and for a full shell that stayed there a learned potential proposed more. The lowest form at the site was taken, which needn't be the lowest in the cell. Where hops were searched, it then settled, step by step, into any lower minimum that it reaches with its electrons kept, either over less than 0.2 eV or, if that minimum is no hop away, by a way no higher than its lowest hop. Values are for the settled form unless they say otherwise. A vacancy lies at that O site of the perfect film which is left over when all O are matched to those by the least movement, so it can move while trapped electrons stay on some of the same metals. An ionised one often settles at another site, and its main level then includes that move. Annealing, which wasn't done, would let an ionised one find lower sites and the glass close up further about it, and so raise its levels. A hop moves an O or H by over 1.5 Å to another site, or changes what an H is bonded to. It keeps any trapped electrons at every minimum and saddle on its way, and in r²SCAN has a barrier back of at least 0.15 eV. Its barrier is r²SCAN's highest saddle over the start, with no zero-point energy or correction for images. Where it has several, those within 0.1 eV of that one were tested too, and some lower ones, as where its prefactor is large. Its rate adds the waiting time over any of them that lengthens the wait by a quarter or more in some method. An untested one may still be the slowest. A rate is along that one way, and counts no time in any minimum but the start. A hop's end may fall further. A single hop may be undone, so these aren't the activation energies of diffusion. Climbing-image nudged elastic bands (NEBs) ran towards the likeliest neighbouring minima. A saddle was sought at each hump, and any that converged was relaxed down both sides, until saddles, or NEBs with no hump, joined the two ends, or a few rounds had run. The lowest hops found are given, with each sort of end in turn. Rates are from harmonic transition-state theory with quantum modes and no thermal expansion, times Skodje and Truhlar's tunnelling factor for a parabolic barrier. A prefactor is one saddle's rate divided by exp(−barrier/kT), so it includes the zero-point energy, which the barrier leaves out. Every method's rate has r²SCAN's prefactor, in which any other mode within 15 cm⁻¹ of zero counts as 15. The modes are the whole cell's, at the lower cutoff. Structures and charges are r²SCAN's. In, Ga and Zn count as bonded to O within 2.65, 2.35 and 2.5 Å, and to H within 2.45, 2.2 and 2.25. A bond to O is broken or made if it passes that by 0.15 Å on both sides. Coordinates are in Å from the O, the vacant site, the H or the middle of two H.", "film's_making": "The film is modelled by 8 cubic, periodic and stoichiometric cells of 174 atoms, with no surface and no hydrogen of their own. A learned potential cooled each from a melt, at 10 K/ps from 1,900 to 700 K, at no pressure. r²SCAN relaxed the cells to zero pressure, though a cube keeps a shear stress of about 1 GPa, and aged them: it put a vacancy (neutral, and +2) or a proton at each O, or a hydride beside each metal atom, relaxed, undid that and relaxed again, and kept any form that was over 0.04 eV lower with no O–O or metal–metal bond. A wider search can still find lower ones. A sputtered or ALD film isn't made so, and its structure may differ.", "known_errors": "At 34 sites r²SCAN's search was repeated with twice the effort and another seed. Of their 50 lowest barriers, 37 stayed within 0.05 eV. The rest moved by a median of 24%, and three several-fold, mostly as the defect began in another form. At the full cutoff and with opposite finite differences, 12 hops' r²SCAN prefactors moved by 0.08 of a decade (root mean square; 20%), but the harmonic approximation itself wasn't tested. Converged again in cells eight times as large, in r²SCAN at the lower cutoff, 61 barriers moved by 0.10 eV (root mean square; 12% of their mean), and most where the defect rearranges the film widely. Nine more had saddles whose filled level lay over r²SCAN's conduction edge or within 0.3 eV of it, and at least four of those ionised. Even with their electrons kept at the defect, the nine fell by 25% on average (17% in HSE06 at those structures), and two by over 75%. At the same structures, 31 r²SCAN barriers differed in VASP by 0.05 eV (root mean square; 6%). Against the RPA at the same structures, 36 barriers of defects with H were on average 12% lower in r²SCAN, and 7 to 8% in HSE06 and DD-PBE0, while HISS's scattered by 12%. For 24 of bare vacancies, the root mean square difference was 5% in HSE06 and DD-PBE0, 10% in r²SCAN and 14% in HISS. ", "lab_check": "We found no measured barrier or rate that is known to be this defect's, so these values are unchecked. Models of films' anneals and transistors' drift that were built on like calculations have missed their tests against measurements.", "cell": {"atoms": "Ga60 Zn12 O102", "side_Å": 12.86, "film's_density_g/cm³": 5.2}, "site": "cell 7, site 171 (Ga2Zn), an O that was chosen at random, apart from its cell's others", "charges": [{"charge": "+2", "start": {"vacant_O_site_in_the_perfect_film": {"its_metals_(and_how_many_O_each_has)": "Ga at 1.86 Å (4 O), Ga at 1.88 Å (4 O), Zn at 1.93 Å (4 O)", "Bader_charge_e": -1.3, "electron's_potential_energy_over_the_mean_at_O_eV": -0.2}}, "search": "20 relaxations at neighbouring places, 57 NEBs and 66 saddles", "hops": [{"hop": "the vacancy moves", "saddles_on_the_way": 2, "film's_change": {"furthest_move": "O by 2.21 Å", "move_over_0.5_Å": "4 O, 4 Ga and 1 Zn", "bonds_broken": "2 Ga–O", "bonds_made": "4 Ga–O and 1 Zn–O"}, "saddle": {"its_unstable_mode_moves_most": "O", "moving_O's_metals": "Ga at 1.83 Å (4 O), Ga at 1.89 Å (4 O), Zn at 2.36 Å (5 O)", "atoms_within_3.5_Å_of_the_moving_O_xyz": "O 0.00 0.00 0.00; Ga 0.26 -1.09 -1.45; Ga -0.92 -0.43 1.59; Zn -0.34 2.01 -1.19; O -0.27 0.29 -2.57; Ga 2.13 1.38 0.74; O -0.97 1.22 2.38; O 0.66 -2.71 -0.63; O 1.02 2.67 0.13; O 0.06 -1.86 2.24; O 1.83 0.59 2.31; Ga 1.22 -2.78 1.15; O -2.18 2.39 -0.83; O -2.56 -1.46 1.58", "imaginary_wavenumber_cm⁻¹": 92}, "end": {"metals_about_the_emptied_site": "Ga3"}, "end_over_the_start_eV": {"r²SCAN": -0.28, "HSE06": -0.38, "DD-PBE0": -0.43, "HISS": -0.53, "HSE06, relaxed": -0.36}, "barrier_eV": {"r²SCAN": 0.81, "HSE06": 0.78, "DD-PBE0": 0.77, "HISS": 0.75, "HSE06, relaxed": 0.8}, "barrier's_range_across_methods": {"eV": 0.06, "percent_of_their_mean": 7}, "zero-point_change_eV": 0.0, "rates": {"100 °C": {"prefactor_THz": 3.0, "log10_of_the_rate_per_second": {"r²SCAN": 1.5, "HSE06": 2.0, "DD-PBE0": 2.1, "HISS": 2.3, "HSE06, relaxed": 1.7}, "range_in_decades": 0.8}, "250 °C": {"prefactor_THz": 3.2, "log10_of_the_rate_per_second": {"r²SCAN": 4.7, "HSE06": 5.0, "DD-PBE0": 5.1, "HISS": 5.2, "HSE06, relaxed": 4.8}, "range_in_decades": 0.5}, "400 °C": {"prefactor_THz": 3.3, "log10_of_the_rate_per_second": {"r²SCAN": 6.4, "HSE06": 6.7, "DD-PBE0": 6.7, "HISS": 6.9, "HSE06, relaxed": 6.5}, "range_in_decades": 0.4}}}, {"hop": "the vacancy moves", "saddles_on_the_way": 4, "at_the_highest": "a rearrangement on the way", "film's_change": {"furthest_move": "O by 2.91 Å", "move_over_0.5_Å": "4 O, 4 Ga and 1 Zn", "bonds_broken": "6 Ga–O and 2 Zn–O", "bonds_made": "6 Ga–O and 2 Zn–O"}, "saddle": {"its_unstable_mode_moves_most": "Ga", "moving_O's_metals": "Ga at 1.88 Å (4 O), Zn at 2.05 Å (4 O), Ga at 2.23 Å (4 O)", "atoms_within_3.5_Å_of_the_moving_O_xyz": "O 0.00 0.00 0.00; Ga -1.62 0.86 -0.44; Zn -0.36 -0.76 1.87; Ga 2.11 0.26 0.66; Ga 0.94 -1.79 -1.49; O 2.39 -1.02 -0.66; O 1.49 -0.29 2.27; O -1.47 2.56 0.26; O -2.95 -0.42 -0.05; O 1.19 0.88 -2.70; O -0.34 -1.35 -2.81; O -2.03 0.89 -2.29; Ga -0.51 0.50 -3.27; O 0.63 -3.29 -0.47; O -1.20 0.49 3.14; O -1.16 -2.53 1.98; Zn -0.07 3.07 1.56", "imaginary_wavenumber_cm⁻¹": 106}, "end": {"metals_about_the_emptied_site": "Ga2Zn"}, "end_over_the_start_eV": {"r²SCAN": 0.06, "HSE06": -0.07, "DD-PBE0": -0.15, "HISS": -0.29, "HSE06, relaxed": -0.06}, "barrier_eV": {"r²SCAN": 1.16, "HSE06": 1.14, "DD-PBE0": 1.14, "HISS": 1.11, "HSE06, relaxed": 1.16}, "barrier's_range_across_methods": {"eV": 0.05, "percent_of_their_mean": 4}, "zero-point_change_eV": 0.0, "rates": {"100 °C": {"prefactor_THz": 1.6, "log10_of_the_rate_per_second": {"r²SCAN": -3.4, "HSE06": -3.2, "DD-PBE0": -3.2, "HISS": -2.8, "HSE06, relaxed": -3.5}, "range_in_decades": 0.7}, "250 °C": {"prefactor_THz": 1.7, "log10_of_the_rate_per_second": {"r²SCAN": 1.1, "HSE06": 1.2, "DD-PBE0": 1.2, "HISS": 1.5, "HSE06, relaxed": 1.0}, "range_in_decades": 0.5}, "400 °C": {"prefactor_THz": 1.7, "log10_of_the_rate_per_second": {"r²SCAN": 3.6, "HSE06": 3.7, "DD-PBE0": 3.7, "HISS": 3.9, "HSE06, relaxed": 3.5}, "range_in_decades": 0.4}}}], "notes": ["1 of the lowest hops didn't hold at the full cutoff."]}, {"charge": "0", "start": {"vacant_O_site_in_the_perfect_film": {"its_metals_(and_how_many_O_each_has)": "Ga at 1.86 Å (4 O), Ga at 1.88 Å (4 O), Zn at 1.93 Å (4 O)", "Bader_charge_e": -1.3, "electron's_potential_energy_over_the_mean_at_O_eV": -0.2}, "trapped_electrons": {"of_the_highest_filled_level": "Ga with 3 O has 14% (and gains 0.58 e), Zn with 3 O has 13% (and gains 0.34 e), Ga with 3 O has 10% (and gains 0.42 e)", "closest_of_those_metals": "Ga–Zn at 2.64 Å, against 3.11 in the perfect film"}}, "search": "13 relaxations at neighbouring places, 16 NEBs and 18 saddles", "ionising": "It can give electrons to the conduction band. In r²SCAN the lowest such way found has its top 1.90 eV over the start. That is only an upper bound, and has no rate, since the band lies well over its true edge at this k-point.", "hops": [{"hop": "the O about it rearrange, while its electrons stay on the same two metals", "saddles_on_the_way": 1, "film's_change": {"furthest_move": "O by 2.09 Å", "move_over_0.5_Å": "8 O and 4 Ga", "bonds_broken": "2 Ga–O and 1 Zn–O", "bonds_made": "4 Ga–O and 2 Zn–O"}, "saddle": {"its_unstable_mode_moves_most": "O", "moving_O's_metals": "Ga at 1.76 Å (3 O), Ga at 1.80 Å (4 O)", "atoms_within_3.5_Å_of_the_moving_O_xyz": "O 0.00 0.00 0.00; Ga 0.26 -1.37 -1.07; Ga -0.32 1.54 0.86; O -1.26 0.85 2.30; O -1.41 2.45 -0.36; O 1.16 1.72 1.96; O 1.85 -2.13 -0.49; O 0.37 -0.93 -2.92; Ga -0.43 -0.73 2.97; Zn -2.17 -2.28 0.60; O 1.32 -1.07 2.72; Zn 2.84 1.48 0.97; Zn 2.10 -2.33 1.45"}, "end": {"trapped_electrons": {"of_the_highest_filled_level": "Ga with 3 O has 20% (and gains 0.65 e), Ga with 3 O has 18% (and gains 0.58 e)", "closest_of_those_metals": "Ga–Ga at 2.35 Å, against 3.12 in the perfect film"}, "metals_about_the_emptied_site": "Ga2Zn"}, "end_over_the_start_eV": {"r²SCAN": 0.16, "HSE06": 0.25, "DD-PBE0": 0.3, "HISS": 0.43, "HSE06, relaxed": 0.25}, "barrier_eV": {"r²SCAN": 0.73, "HSE06": 0.73, "DD-PBE0": 0.72, "HISS": 0.73, "HSE06, relaxed": 0.73}, "barrier's_range_across_methods": {"eV": 0.01, "percent_of_their_mean": 2}, "notes": ["It has no rates, as the start or the saddle has another imaginary mode, or the saddle none."]}]}], "note_on_the_runs": "A run of rough relaxations has up to four, with the time of all and the steps of the longest.", "run_times": ["rough r²SCAN relaxations of a search, in our DFT code, 10 runs (173 atoms): 70 to 2,316 s each on 4 vCPUs (AMD EPYC, Intel Xeon).", "rough r²SCAN bands, with their saddles and descents, in our DFT code, 50 runs (173 atoms): 302 to 4,969 s each on 4 vCPUs (AMD EPYC, Intel Xeon).", "rough r²SCAN bands, with their saddles and descents, in our DFT code, 23 runs (173 atoms): 189 to 1,605 s each on 8 vCPUs (AMD EPYC, AMD EPYC 9755, Intel Xeon).", "r²SCAN saddle search and single point, in our DFT code, 3 runs (173 atoms): 14 to 17 s each on one H100.", "single points in HSE06, DD-PBE0, HISS, with the search for lower states, in our DFT code, 7 runs (173 atoms): 36 to 58 s each on one H100.", "HSE06 saddle search and single point, in our DFT code, 3 runs (173 atoms): 25 to 26 s each on one H100.", "r²SCAN relaxation and single point, in our DFT code, 5 runs (173 atoms): 12 to 21 s each on one H100.", "HSE06 relaxation and single point, in our DFT code, 4 runs (173 atoms): 20 to 23 s each on one H100.", "the whole cell's rough r²SCAN force constants, by finite differences, in our DFT code, 6 runs (173 atoms): 170 to 231 s each on one H100."]}